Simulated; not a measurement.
{"material": "F-43m AlSb(110) on P6₃mc BeO(11-20)", "family": "junctions of semiconductors and insulators", "design": {"substrate": "BeO", "film": "AlSb", "fit": 1}, "method": "One abrupt interface between two stoichiometric slabs in vacuum, at 0 K, with the film strained to the substrate. Indices are on the axes of each space group's standard setting. Each crystal was relaxed beforehand in r²SCAN+rVV10 in VASP. The learned potential PET-MAD ranked its faces and endings, and with D3 chose the arrangement, and but for magnetic metals and some other magnets set the film's thinning and inner displacements and each slab's far face, which DFT holds as they are. r²SCAN+rVV10 in our DFT code (PAW, 480 eV, dipole correction) relaxed up to 6 Å on each side of the interface, and the same atoms of each slab alone, for up to three pairs of endings. The values are those of the pair with the highest work of separation less the cost of its two cuts, which is the potential's less what the bare slabs gain in DFT. Band edges are those of the unstrained bulk crystals in HSE06, plus any spin–orbit shift from r²SCAN in VASP, lined up by the atoms' potentials in each slab's middle, and followed to the interface along any field there.", "check_against_measurements": {"summary": "The valence offsets were compared with published measurements on 103 pairs, whatever face was measured, and the conduction offsets on 40, many of them derived from measured gaps. They were 0.91 and 0.93 eV off (root mean square). Half of the valence offsets were within 0.38 eV, but 19 missed by over 1 eV, and the worst by 3.9 eV. Sorted afterwards, those with a face that is said to be made neutral by a partly filled plane, or with a warning of a field, did no better than predicting no change, and those with a gap of over 6 eV were about 1.2 eV off. The work and the dipole are unchecked. About a fifth of the library was added after this comparison: most of its magnets, ordered alloys and semimetals, every crystal of over 24 atoms, and those with Pr, Nd or a noble gas.", "properties": {"valence offset": {"bar": "missed, with a mean error in a change of 0.92 eV, against a bar of 0.35 and 1.76 for predicting no change", "least_change_taken_as_resolved": "0.95 eV"}, "conduction offset": {"bar": "missed, with a mean error in a change of 0.70 eV, against a bar of 0.35 and 1.42 for predicting no change", "least_change_taken_as_resolved": "0.95 eV"}}}, "known_limit": "Our DFT code often warns that a k-mesh, which is shifted off Γ, lacks the crystal's symmetry. For 107 bulk crystals with that warning, the HSE06 gaps were within 0.1 eV of VASP's. Its effect on the slabs is untested.", "warnings": ["Nothing tests how far the two crystals would react in time, or whether this interface could be grown. Other faces, endings or oxygen contents can give very different values."], "substrate": {"formula": "BeO", "space_group": "P6_3mc", "lattice_lengths_A": [2.689, 2.689, 4.366], "face": "(11-20)", "cells_in_the_ending": 1, "outer_planes_before_relaxing": "Be₂O₂, Be₂O₂ at 1.3 Å, Be₂O₂ at 2.7 Å", "on_the_relaxed_bare_face": "each element's outermost atom lies at a depth of 0.0 Å for O and 0.2 Å for Be", "hse06_gap_eV": 9.59, "r2scan_rvv10_gap_without_spin_orbit_coupling_eV": 8.51, "spin_orbit_coupling_included": false, "bare_ionisation_energy_eV": 8.54, "bare_electron_affinity_eV": -1.05}, "film": {"formula": "AlSb", "space_group": "F-43m", "lattice_lengths_A": [6.165, 6.165, 6.165], "face": "(110)", "cells_in_the_ending": 1, "outer_planes_before_relaxing": "AlSb, AlSb at 2.2 Å", "on_the_relaxed_bare_face": "each element's outermost atom lies at a depth of 0.0 Å for Sb and 0.8 Å for Al", "note": "The lattice lengths are the unstrained crystal's, and the bare levels the strained film's.", "hse06_gap_eV": 1.55, "r2scan_rvv10_gap_without_spin_orbit_coupling_eV": 1.45, "spin_orbit_coupling_included": true, "bare_ionisation_energy_eV": 5.09, "bare_electron_affinity_eV": 3.54}, "fit": "3 cells of AlSb(110) on 4 of BeO(11-20), with [1-10] along [0001], in 81.3 Å² and 258 atoms; the film is strained by +0.7% and +0.2% in the plane and −0.2% along its normal", "values": {"valence_offset_eV": 4.24, "conduction_offset_eV": -3.81, "work_of_separation_J_per_m2": 0.12, "shortest_distance_across_A": 2.07, "interface_dipole_eV": 0.79, "alignment": "straddling (type I), with the lower conduction edge in AlSb and the higher valence edge in AlSb"}, "standard_errors": {}, "definitions": {"valence_offset_eV": "The film's valence edge less the substrate's.", "conduction_offset_eV": "The film's conduction edge less the substrate's.", "work_of_separation_J_per_m2": "The energy to part the interface into two relaxed slabs, with the film still strained.", "shortest_distance_across_A": "The shortest distance between an atom of the substrate and one of the film.", "interface_dipole_eV": "How far joining raises the film's levels against the substrate's, from where a common vacuum level puts them."}, "search": ["the learned potential PET-MAD, with D3's dispersion, relaxed 32 placings, and has a work of separation of 0.22 J/m² for this one", "BeO ends, before relaxing and in one cell of its face, in Be₂O₂, Be₂O₂ at 1.3 Å, Be₂O₂ at 2.7 Å", "AlSb ends, before relaxing and in one cell of its face, in AlSb, AlSb at 2.2 Å"], "other_endings": [], "bonding": "shortest distance across 2.07 Å (Al–O, the film's atom first); contacts within 1.17 times their covalent radii and 0.7 Å of both atoms' shortest: Al–O 1.2 per nm² at 2.07 Å", "structure": {"cell_A": [[4.366, 0.0, 0.0], [0.0, 18.628, 0.0], [0.0, 0.0, 53.76]], "symbols": "Be Be O O Be Be O O Be Be O O Be Be O O Be Be O O Be Be O O Be Be O O Be Be O O Be Be O O Be Be O O Be Be O O Be Be O O Be Be O O Be Be O O Be Be O O Be Be O O Be Be O O Be Be O O Be Be O O Be Be O O Be Be O O Be Be O O Be Be O O Be Be O O Be Be O O Be Be O O Be Be O O Be Be O O Be Be O O Be Be O O Be Be O O Be Be O O Be Be O O Be Be O O Be Be O O Be Be O O Be Be O O Be Be O O Be Be O O Be Be O O Be Be O O Be Be O O Be Be O O Be Be O O Be Be O O Be Be O O Be Be O O Be Be O O Al Sb Al Sb Al Sb Al Sb Al Sb Al Sb Al Sb Al Sb Al Sb Al Sb Al Sb Al Sb Al Sb Al Sb Al Sb Al Sb Al Sb Al Sb Al Sb Al Sb Al Sb Al Sb Al Sb Al Sb Al Sb Al Sb Al Sb Al Sb Al Sb Al Sb Al Sb Al Sb Al Sb", "substrate_atoms": 192, "positions_from_the_learned_potential_A": [[4.26, 0.61, 7.59], [2.07, 4.05, 7.59], [2.76, 0.76, 7.41], [0.57, 3.9, 7.41], [0.0, 3.09, 8.68], [2.19, 1.57, 8.68], [2.72, 3.11, 8.71], [0.54, 1.55, 8.71], [4.36, 0.77, 10.08], [2.18, 3.89, 10.08], [2.72, 0.78, 10.07], [0.53, 3.88, 10.07], [4.37, 3.1, 11.4], [2.18, 1.55, 11.4], [2.72, 3.1, 11.4], [0.53, 1.55, 11.4], [4.37, 0.78, 12.75], [2.18, 3.88, 12.75], [2.72, 0.78, 12.75], [0.53, 3.88, 12.75], [4.37, 3.1, 14.09], [2.18, 1.55, 14.09], [2.72, 3.1, 14.09], [0.53, 1.55, 14.09], [4.37, 0.78, 15.44], [2.18, 3.88, 15.44], [2.72, 0.78, 15.44], [0.53, 3.88, 15.44], [4.37, 3.1, 16.78], [2.18, 1.55, 16.78], [2.72, 3.1, 16.78], [0.53, 1.55, 16.78], [4.36, 0.77, 18.09], [2.18, 3.88, 18.1], [2.72, 0.77, 18.1], [0.54, 3.9, 18.13], [4.35, 3.08, 19.4], [2.17, 1.54, 19.4], [2.71, 3.11, 19.44], [0.53, 1.56, 19.44], [4.36, 0.73, 20.78], [2.17, 3.83, 20.79], [2.72, 0.76, 20.74], [0.53, 3.86, 20.84], [4.26, 2.85, 21.9], [2.05, 1.62, 21.86], [2.75, 2.99, 22.03], [0.56, 1.51, 22.09], [4.26, 5.27, 7.59], [2.07, 8.71, 7.59], [2.76, 5.41, 7.41], [0.57, 8.56, 7.41], [0.0, 7.75, 8.68], [2.19, 6.23, 8.68], [2.72, 7.77, 8.71], [0.54, 6.21, 8.71], [4.36, 5.43, 10.08], [2.18, 8.54, 10.08], [2.72, 5.44, 10.07], [0.53, 8.53, 10.07], [4.37, 7.76, 11.4], [2.18, 6.21, 11.4], [2.72, 7.76, 11.4], [0.53, 6.21, 11.4], [4.37, 5.43, 12.75], [2.18, 8.54, 12.75], [2.72, 5.43, 12.75], [0.53, 8.54, 12.75], [4.37, 7.76, 14.09], [2.18, 6.21, 14.09], [2.72, 7.76, 14.09], [0.53, 6.21, 14.09], [4.37, 5.43, 15.44], [2.18, 8.54, 15.44], [2.72, 5.43, 15.44], [0.53, 8.54, 15.44], [4.37, 7.76, 16.78], [2.18, 6.21, 16.78], [2.72, 7.76, 16.78], [0.53, 6.21, 16.78], [4.36, 5.43, 18.11], [2.19, 8.54, 18.12], [2.72, 5.44, 18.15], [0.54, 8.53, 18.17], [4.36, 7.77, 19.47], [2.18, 6.22, 19.45], [2.72, 7.77, 19.49], [0.53, 6.21, 19.56], [4.33, 5.34, 20.82], [2.21, 8.54, 20.87], [2.71, 5.38, 20.85], [0.56, 8.54, 20.93], [4.28, 7.61, 22.03], [2.1, 6.3, 21.96], [2.78, 7.62, 22.07], [0.59, 6.18, 22.4], [4.26, 9.92, 7.59], [2.07, 13.37, 7.59], [2.76, 10.07, 7.41], [0.57, 13.22, 7.41], [0.0, 12.4, 8.68], [2.19, 10.88, 8.68], [2.72, 12.42, 8.71], [0.54, 10.87, 8.71], [4.36, 10.09, 10.08], [2.18, 13.2, 10.08], [2.72, 10.09, 10.07], [0.53, 13.19, 10.07], [4.37, 12.42, 11.4], [2.18, 10.87, 11.4], [2.72, 12.42, 11.4], [0.53, 10.87, 11.4], [4.37, 10.09, 12.75], [2.18, 13.19, 12.75], [2.72, 10.09, 12.75], [0.53, 13.19, 12.75], [4.37, 12.42, 14.09], [2.18, 10.87, 14.09], [2.72, 12.42, 14.09], [0.53, 10.87, 14.09], [4.37, 10.09, 15.44], [2.18, 13.19, 15.44], [2.72, 10.09, 15.44], [0.53, 13.19, 15.44], [4.37, 12.42, 16.78], [2.18, 10.87, 16.78], [2.72, 12.42, 16.78], [0.53, 10.87, 16.78], [0.0, 10.1, 18.13], [2.19, 13.2, 18.11], [2.72, 10.09, 18.16], [0.54, 13.18, 18.13], [4.37, 12.43, 19.43], [2.19, 10.89, 19.48], [2.73, 12.41, 19.48], [0.54, 10.85, 19.55], [0.0, 10.09, 20.89], [2.2, 13.24, 20.84], [2.73, 10.09, 20.91], [0.56, 13.23, 20.79], [4.26, 12.39, 21.89], [2.19, 11.01, 22.13], [2.78, 12.43, 22.12], [0.59, 11.04, 22.31], [4.26, 14.58, 7.59], [2.07, 18.02, 7.59], [2.76, 14.73, 7.41], [0.57, 17.87, 7.41], [0.0, 17.06, 8.68], [2.19, 15.54, 8.68], [2.72, 17.08, 8.71], [0.54, 15.52, 8.71], [4.36, 14.74, 10.08], [2.18, 17.86, 10.08], [2.72, 14.75, 10.07], [0.53, 17.85, 10.07], [4.37, 17.08, 11.4], [2.18, 15.52, 11.4], [2.72, 17.08, 11.4], [0.53, 15.52, 11.4], [4.37, 14.75, 12.75], [2.18, 17.85, 12.75], [2.72, 14.75, 12.75], [0.53, 17.85, 12.75], [4.37, 17.08, 14.09], [2.18, 15.52, 14.09], [2.72, 17.08, 14.09], [0.53, 15.52, 14.09], [4.37, 14.75, 15.44], [2.18, 17.85, 15.44], [2.72, 14.75, 15.44], [0.53, 17.85, 15.44], [4.37, 17.08, 16.78], [2.18, 15.52, 16.78], [2.72, 17.08, 16.78], [0.53, 15.52, 16.78], [4.36, 14.75, 18.1], [2.18, 17.84, 18.09], [2.72, 14.73, 18.12], [0.54, 17.86, 18.1], [4.36, 17.06, 19.38], [2.18, 15.53, 19.43], [2.72, 17.07, 19.41], [0.54, 15.52, 19.43], [0.01, 14.78, 20.8], [2.18, 17.85, 20.75], [2.73, 14.76, 20.82], [0.54, 17.86, 20.73], [4.25, 16.93, 21.81], [2.12, 15.69, 22.03], [2.76, 17.11, 22.01], [0.57, 15.59, 22.05], [0.49, 4.65, 45.55], [2.67, 3.39, 46.35], [2.68, 2.05, 44.03], [0.49, 0.49, 43.9], [0.49, 5.1, 41.75], [2.68, 3.55, 41.79], [2.67, 2.01, 39.59], [0.49, 0.47, 39.59], [0.49, 5.12, 37.42], [2.67, 3.57, 37.42], [2.67, 2.01, 35.25], [0.49, 0.47, 35.25], [0.49, 5.12, 33.07], [2.67, 3.57, 33.07], [2.67, 2.01, 30.9], [0.49, 0.47, 30.9], [0.49, 5.17, 28.69], [2.67, 3.63, 28.77], [2.67, 2.2, 26.54], [0.48, 0.66, 26.53], [0.48, 5.42, 24.17], [2.67, 3.95, 24.48], [0.49, 17.06, 45.55], [2.67, 15.81, 46.35], [2.68, 14.46, 44.03], [0.49, 12.91, 43.9], [0.49, 17.52, 41.75], [2.68, 15.96, 41.79], [2.67, 14.43, 39.59], [0.49, 12.88, 39.59], [0.49, 17.54, 37.42], [2.67, 15.99, 37.42], [2.67, 14.43, 35.25], [0.49, 12.88, 35.25], [0.49, 17.54, 33.07], [2.67, 15.99, 33.07], [2.67, 14.43, 30.9], [0.49, 12.88, 30.9], [0.5, 17.58, 28.69], [2.68, 15.99, 28.73], [2.69, 14.22, 26.69], [0.5, 12.72, 26.42], [0.48, 17.04, 25.19], [2.66, 15.76, 24.61], [0.49, 10.86, 45.55], [2.67, 9.6, 46.35], [2.68, 8.26, 44.03], [0.49, 6.7, 43.9], [0.49, 11.31, 41.75], [2.68, 9.76, 41.79], [2.67, 8.22, 39.59], [0.49, 6.67, 39.59], [0.49, 11.33, 37.42], [2.67, 9.78, 37.42], [2.67, 8.22, 35.25], [0.49, 6.67, 35.25], [0.49, 11.33, 33.07], [2.67, 9.78, 33.07], [2.67, 8.22, 30.9], [0.49, 6.67, 30.9], [0.5, 11.33, 28.69], [2.68, 9.8, 28.8], [2.67, 8.27, 26.65], [0.49, 6.74, 26.5], [0.48, 10.92, 24.25], [2.68, 9.59, 24.45]], "relaxed_positions_A": [[4.26, 0.61, 7.59], [2.07, 4.05, 7.59], [2.76, 0.76, 7.41], [0.57, 3.9, 7.41], [0.0, 3.09, 8.68], [2.19, 1.57, 8.68], [2.72, 3.11, 8.71], [0.54, 1.55, 8.71], [4.36, 0.77, 10.08], [2.18, 3.89, 10.08], [2.72, 0.78, 10.07], [0.53, 3.88, 10.07], [4.37, 3.1, 11.4], [2.18, 1.55, 11.4], [2.72, 3.1, 11.4], [0.53, 1.55, 11.4], [4.37, 0.78, 12.75], [2.18, 3.88, 12.75], [2.72, 0.78, 12.75], [0.53, 3.88, 12.75], [4.37, 3.1, 14.09], [2.18, 1.55, 14.09], [2.72, 3.1, 14.09], [0.53, 1.55, 14.09], [4.37, 0.78, 15.44], [2.18, 3.88, 15.44], [2.72, 0.78, 15.44], [0.53, 3.88, 15.44], [4.37, 3.1, 16.78], [2.18, 1.55, 16.78], [2.72, 3.1, 16.78], [0.53, 1.55, 16.78], [4.36, 0.77, 18.12], [2.18, 3.88, 18.11], [2.72, 0.77, 18.11], [0.53, 3.89, 18.11], [4.36, 3.1, 19.42], [2.18, 1.55, 19.43], [2.72, 3.1, 19.41], [0.53, 1.55, 19.44], [4.37, 0.76, 20.83], [2.18, 3.87, 20.79], [2.72, 0.78, 20.79], [0.54, 3.87, 20.78], [4.27, 2.93, 21.91], [2.08, 1.7, 21.93], [2.76, 3.07, 22.0], [0.58, 1.57, 22.09], [4.26, 5.27, 7.59], [2.07, 8.71, 7.59], [2.76, 5.41, 7.41], [0.57, 8.56, 7.41], [0.0, 7.75, 8.68], [2.19, 6.23, 8.68], [2.72, 7.77, 8.71], [0.54, 6.21, 8.71], [4.36, 5.43, 10.08], [2.18, 8.54, 10.08], [2.72, 5.44, 10.07], [0.53, 8.53, 10.07], [4.37, 7.76, 11.4], [2.18, 6.21, 11.4], [2.72, 7.76, 11.4], [0.53, 6.21, 11.4], [4.37, 5.43, 12.75], [2.18, 8.54, 12.75], [2.72, 5.43, 12.75], [0.53, 8.54, 12.75], [4.37, 7.76, 14.09], [2.18, 6.21, 14.09], [2.72, 7.76, 14.09], [0.53, 6.21, 14.09], [4.37, 5.43, 15.44], [2.18, 8.54, 15.44], [2.72, 5.43, 15.44], [0.53, 8.54, 15.44], [4.37, 7.76, 16.78], [2.18, 6.21, 16.78], [2.72, 7.76, 16.78], [0.53, 6.21, 16.78], [4.36, 5.44, 18.13], [2.18, 8.55, 18.13], [2.72, 5.44, 18.12], [0.53, 8.55, 18.14], [4.36, 7.77, 19.47], [2.18, 6.22, 19.44], [2.71, 7.79, 19.46], [0.53, 6.22, 19.47], [4.36, 5.39, 20.85], [2.18, 8.53, 20.88], [2.72, 5.4, 20.78], [0.53, 8.56, 20.89], [4.26, 7.55, 22.0], [2.07, 6.29, 21.93], [2.76, 7.64, 22.03], [0.57, 6.18, 22.13], [4.26, 9.92, 7.59], [2.07, 13.37, 7.59], [2.76, 10.07, 7.41], [0.57, 13.22, 7.41], [0.0, 12.4, 8.68], [2.19, 10.88, 8.68], [2.72, 12.42, 8.71], [0.54, 10.87, 8.71], [4.36, 10.09, 10.08], [2.18, 13.2, 10.08], [2.72, 10.09, 10.07], [0.53, 13.19, 10.07], [4.37, 12.42, 11.4], [2.18, 10.87, 11.4], [2.72, 12.42, 11.4], [0.53, 10.87, 11.4], [4.37, 10.09, 12.75], [2.18, 13.19, 12.75], [2.72, 10.09, 12.75], [0.53, 13.19, 12.75], [4.37, 12.42, 14.09], [2.18, 10.87, 14.09], [2.72, 12.42, 14.09], [0.53, 10.87, 14.09], [4.37, 10.09, 15.44], [2.18, 13.19, 15.44], [2.72, 10.09, 15.44], [0.53, 13.19, 15.44], [4.37, 12.42, 16.78], [2.18, 10.87, 16.78], [2.72, 12.42, 16.78], [0.53, 10.87, 16.78], [-0.0, 10.1, 18.15], [2.19, 13.2, 18.14], [2.71, 10.11, 18.16], [0.53, 13.18, 18.14], [4.36, 12.43, 19.49], [2.19, 10.88, 19.51], [2.72, 12.42, 19.5], [0.53, 10.86, 19.57], [-0.02, 10.06, 20.92], [2.2, 13.24, 20.9], [2.71, 10.11, 20.93], [0.55, 13.19, 20.87], [4.27, 12.37, 22.03], [2.14, 11.03, 22.12], [2.77, 12.42, 22.17], [0.58, 10.99, 22.45], [4.26, 14.58, 7.59], [2.07, 18.02, 7.59], [2.76, 14.73, 7.41], [0.57, 17.87, 7.41], [0.0, 17.06, 8.68], [2.19, 15.54, 8.68], [2.72, 17.08, 8.71], [0.54, 15.52, 8.71], [4.36, 14.74, 10.08], [2.18, 17.86, 10.08], [2.72, 14.75, 10.07], [0.53, 17.85, 10.07], [4.37, 17.08, 11.4], [2.18, 15.52, 11.4], [2.72, 17.08, 11.4], [0.53, 15.52, 11.4], [4.37, 14.75, 12.75], [2.18, 17.85, 12.75], [2.72, 14.75, 12.75], [0.53, 17.85, 12.75], [4.37, 17.08, 14.09], [2.18, 15.52, 14.09], [2.72, 17.08, 14.09], [0.53, 15.52, 14.09], [4.37, 14.75, 15.44], [2.18, 17.85, 15.44], [2.72, 14.75, 15.44], [0.53, 17.85, 15.44], [4.37, 17.08, 16.78], [2.18, 15.52, 16.78], [2.72, 17.08, 16.78], [0.53, 15.52, 16.78], [4.37, 14.75, 18.13], [2.18, 17.85, 18.12], [2.72, 14.74, 18.13], [0.54, 17.85, 18.11], [4.37, 17.07, 19.44], [2.19, 15.53, 19.48], [2.72, 17.07, 19.44], [0.54, 15.51, 19.46], [0.01, 14.77, 20.87], [2.19, 17.87, 20.83], [2.73, 14.76, 20.85], [0.54, 17.86, 20.78], [4.26, 16.94, 21.91], [2.11, 15.68, 22.08], [2.76, 17.1, 22.07], [0.58, 15.59, 22.09], [0.46, 4.34, 46.09], [2.64, 3.08, 46.88], [2.65, 1.74, 44.56], [0.46, 0.19, 44.43], [0.46, 4.8, 42.28], [2.65, 3.24, 42.32], [2.64, 1.71, 40.13], [0.46, 0.16, 40.13], [0.46, 4.82, 37.95], [2.64, 3.27, 37.95], [2.64, 1.71, 35.78], [0.46, 0.16, 35.78], [0.46, 4.82, 33.6], [2.64, 3.27, 33.6], [2.64, 1.71, 31.43], [0.46, 0.16, 31.43], [0.46, 4.87, 29.26], [2.65, 3.32, 29.32], [2.63, 1.72, 27.21], [0.45, 0.18, 27.21], [0.41, 4.42, 25.61], [2.59, 3.1, 24.97], [0.46, 16.76, 46.09], [2.64, 15.5, 46.88], [2.65, 14.16, 44.56], [0.46, 12.61, 44.43], [0.46, 17.22, 42.28], [2.65, 15.66, 42.32], [2.64, 14.13, 40.13], [0.46, 12.58, 40.13], [0.46, 17.24, 37.95], [2.64, 15.69, 37.95], [2.64, 14.13, 35.78], [0.46, 12.58, 35.78], [0.46, 17.24, 33.6], [2.64, 15.69, 33.6], [2.64, 14.13, 31.43], [0.46, 12.58, 31.43], [0.46, 17.14, 29.31], [2.64, 15.58, 29.2], [2.65, 13.98, 26.99], [0.47, 12.42, 26.75], [0.5, 16.79, 25.54], [2.68, 15.51, 24.81], [0.46, 10.55, 46.09], [2.64, 9.29, 46.88], [2.65, 7.95, 44.56], [0.46, 6.4, 44.43], [0.46, 11.01, 42.28], [2.65, 9.45, 42.32], [2.64, 7.92, 40.13], [0.46, 6.37, 40.13], [0.46, 11.03, 37.95], [2.64, 9.48, 37.95], [2.64, 7.92, 35.78], [0.46, 6.37, 35.78], [0.46, 11.03, 33.6], [2.64, 9.48, 33.6], [2.64, 7.92, 31.43], [0.46, 6.37, 31.43], [0.46, 11.09, 29.15], [2.64, 9.55, 29.29], [2.64, 8.09, 27.07], [0.45, 6.54, 27.13], [0.48, 10.64, 24.49], [2.67, 9.19, 24.66]], "largest_force_eV_per_A": 0.088}, "run_times": ["structure search with the learned potential PET-MAD and D3 (258 atoms): 784 s on 16 vCPUs (AMD EPYC).", "r²SCAN+rVV10 potentials and edges of a bulk crystal in our DFT code, 2 runs (2 to 4 atoms): 3 to 8 s each on 16 vCPUs (AMD EPYC).", "HSE06 band edges of a bulk crystal in our DFT code, 2 runs (2 to 4 atoms): 4 to 15 s each on 16 vCPUs (AMD EPYC).", "r²SCAN+rVV10 relaxation of a slab in our DFT code, 4 runs (66 to 258 atoms): 90 to 3,769 s each on 16 vCPUs (Intel Xeon).", "r²SCAN+rVV10 single point of a slab in our DFT code, 3 runs (66 to 258 atoms): 92 to 427 s each on 16 vCPUs (AMD EPYC, Intel Xeon)."]}